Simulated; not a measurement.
{"series": "Wet etching by F⁻ with NH₄⁺, with 3 further water molecules: Si–H, with H or SiH₃ on the centre", "what_changes": "the number of SiH₃ groups on the centre", "about": "These values are gathered from the members' own records, and the series may have further members that aren't given here. A pair of members is compared in the methods that have both. The methods disagree on it if two put it in opposite orders, each by more than any stated margin, and it's otherwise too close to tell if one is within that margin. Signs are counted likewise. A percentage is null where the mean size is within the margin. Agreement between methods doesn't show that they're right.", "quantities": [{"quantity": "the free-energy barrier at 25 °C, in kJ/mol, as the largest rise from the separate reactants, their complex or an intermediate", "methods_and_checks": ["Each cluster is a free molecule, whose name gives the bond that breaks after a dash, or as atoms 1 and 2 of its SMILES, and one step's rate isn't a film's etch rate. The functionals' values are def2-TZVPD single points by PySCF 2.15.1, in SMD water unless another continuum is named, on B3LYP-D4's structures, which a learned potential proposed, and with B3LYP-D4's vibrations. Any CCSD(T) is Psi4 1.11's DLPNO, with MP2's correction to the basis limit and ωB97M-V's solvation. The separate reactants are the cluster alone, and the etchant with its waters, each at 1 mol/L but for water, which is pure. Every method's barrier is along the path whose top is the lowest found by ωB97M-V, though it may start from a minimum beside that path, and every method's highest free energy is on that same path, which needn't be the lowest by the other methods. These calculations missed their check against measurements. ωB97M-V's barriers are 13 kJ/mol (17%) off on average for molecules in water, and order 49 of 53 clearly different pairs rightly, but its differences are about as far off as the measured ones are large. Against films' etch rates it's 27 kJ/mol (30%) off for Si, Ge and their compounds, and 44 (54%) too low for metals' oxides. It orders only 24 of 35 clear pairs of films rightly, and wrongly makes nitride faster than silica in dilute HF, and Ge slower than Si in H₂O₂.", "The etchant's parts start together, and the cost of bringing them together from a dilute bath is left out."], "members": [{"member": "SiH₃–H", "note": "Associative. Its zero leaves out the coming together of F⁻ and NH₄⁺ from a dilute bath, whose free energy is −6 kJ/mol by ωB97M-V at 1 mol/L, from three waters round each.", "ωB97M-V": 99.1, "PBE0-D3(BJ)": 90.2, "r²SCAN-D4": 85.3, "LC-ωPBE-D3(BJ)": 105.3, "CCSD(T)": 106.0, "ωB97M-V in C-PCM": 90.1}, {"member": "SiH₂(SiH₃)–H", "note": "Associative. Its zero leaves out the coming together of F⁻ and NH₄⁺ from a dilute bath, whose free energy is −6 kJ/mol by ωB97M-V at 1 mol/L, from three waters round each.", "ωB97M-V": 104.0, "PBE0-D3(BJ)": 95.3, "r²SCAN-D4": 89.8, "LC-ωPBE-D3(BJ)": 110.6, "CCSD(T)": 112.0, "ωB97M-V in C-PCM": 96.1}, {"member": "SiH(SiH₃)₂–H", "note": "Associative. Its zero leaves out the coming together of F⁻ and NH₄⁺ from a dilute bath, whose free energy is −6 kJ/mol by ωB97M-V at 1 mol/L, from three waters round each.", "ωB97M-V": 112.5, "PBE0-D3(BJ)": 106.1, "r²SCAN-D4": 98.5, "LC-ωPBE-D3(BJ)": 119.2, "CCSD(T)": 121.1, "ωB97M-V in C-PCM": 109.2}, {"member": "Si(SiH₃)₃–H", "note": "Associative. Its zero leaves out the coming together of F⁻ and NH₄⁺ from a dilute bath, whose free energy is −6 kJ/mol by ωB97M-V at 1 mol/L, from three waters round each.", "ωB97M-V": 112.4, "PBE0-D3(BJ)": 106.8, "r²SCAN-D4": 99.6, "LC-ωPBE-D3(BJ)": 119.2, "ωB97M-V in C-PCM": 110.0}], "agreement": {"margin": 4.0, "all methods": {"on_each_member's_sign": {"agree": 4, "disagree": 0}, "on_each_pair's_order": {"agree": 5, "disagree": 0, "too_close_to_tell": 1}}, "PBE0-D3(BJ) against ωB97M-V": {"on_each_member's_sign": {"agree": 4, "disagree": 0}, "on_each_pair's_order": {"agree": 5, "disagree": 0, "too_close_to_tell": 1}, "mean_difference": -7.4, "mean_absolute_difference_as_percent_of_the_mean_size": 6.9, "mean_absolute_difference_in_changes_between_members_as_percent_of_their_mean_size": 25.1}, "r²SCAN-D4 against ωB97M-V": {"on_each_member's_sign": {"agree": 4, "disagree": 0}, "on_each_pair's_order": {"agree": 5, "disagree": 0, "too_close_to_tell": 1}, "mean_difference": -13.7, "mean_absolute_difference_as_percent_of_the_mean_size": 12.8, "mean_absolute_difference_in_changes_between_members_as_percent_of_their_mean_size": 9.1}, "LC-ωPBE-D3(BJ) against ωB97M-V": {"on_each_member's_sign": {"agree": 4, "disagree": 0}, "on_each_pair's_order": {"agree": 5, "disagree": 0, "too_close_to_tell": 1}, "mean_difference": 6.57, "mean_absolute_difference_as_percent_of_the_mean_size": 6.1, "mean_absolute_difference_in_changes_between_members_as_percent_of_their_mean_size": 3.9}, "ωB97M-V in C-PCM against ωB97M-V": {"on_each_member's_sign": {"agree": 4, "disagree": 0}, "on_each_pair's_order": {"agree": 5, "disagree": 0, "too_close_to_tell": 1}, "mean_difference": -5.65, "mean_absolute_difference_as_percent_of_the_mean_size": 5.3, "mean_absolute_difference_in_changes_between_members_as_percent_of_their_mean_size": 50.2}, "CCSD(T) against ωB97M-V": {"on_each_member's_sign": {"agree": 3, "disagree": 0}, "on_each_pair's_order": {"agree": 3, "disagree": 0}, "mean_difference": 7.83, "mean_absolute_difference_as_percent_of_the_mean_size": 7.4, "mean_absolute_difference_in_changes_between_members_as_percent_of_their_mean_size": 12.7}}}, {"quantity": "the path's highest free energy above the separate reactants at 25 °C, in kJ/mol", "methods_and_checks": ["Each cluster is a free molecule, whose name gives the bond that breaks after a dash, or as atoms 1 and 2 of its SMILES, and one step's rate isn't a film's etch rate. The functionals' values are def2-TZVPD single points by PySCF 2.15.1, in SMD water unless another continuum is named, on B3LYP-D4's structures, which a learned potential proposed, and with B3LYP-D4's vibrations. Any CCSD(T) is Psi4 1.11's DLPNO, with MP2's correction to the basis limit and ωB97M-V's solvation. The separate reactants are the cluster alone, and the etchant with its waters, each at 1 mol/L but for water, which is pure. Every method's barrier is along the path whose top is the lowest found by ωB97M-V, though it may start from a minimum beside that path, and every method's highest free energy is on that same path, which needn't be the lowest by the other methods. These calculations missed their check against measurements. ωB97M-V's barriers are 13 kJ/mol (17%) off on average for molecules in water, and order 49 of 53 clearly different pairs rightly, but its differences are about as far off as the measured ones are large. Against films' etch rates it's 27 kJ/mol (30%) off for Si, Ge and their compounds, and 44 (54%) too low for metals' oxides. It orders only 24 of 35 clear pairs of films rightly, and wrongly makes nitride faster than silica in dilute HF, and Ge slower than Si in H₂O₂.", "The etchant's parts start together, and the cost of bringing them together from a dilute bath is left out."], "members": [{"member": "SiH₃–H", "ωB97M-V": 99.1, "PBE0-D3(BJ)": 90.2, "r²SCAN-D4": 85.3, "LC-ωPBE-D3(BJ)": 105.3, "CCSD(T)": 106.0, "ωB97M-V in C-PCM": 90.1}, {"member": "SiH₂(SiH₃)–H", "ωB97M-V": 104.0, "PBE0-D3(BJ)": 95.3, "r²SCAN-D4": 89.8, "LC-ωPBE-D3(BJ)": 110.6, "CCSD(T)": 112.0, "ωB97M-V in C-PCM": 96.1}, {"member": "SiH(SiH₃)₂–H", "ωB97M-V": 112.5, "PBE0-D3(BJ)": 106.1, "r²SCAN-D4": 98.5, "LC-ωPBE-D3(BJ)": 119.2, "CCSD(T)": 121.1, "ωB97M-V in C-PCM": 109.2}, {"member": "Si(SiH₃)₃–H", "ωB97M-V": 112.4, "PBE0-D3(BJ)": 106.8, "r²SCAN-D4": 99.6, "LC-ωPBE-D3(BJ)": 119.2, "ωB97M-V in C-PCM": 110.0}], "agreement": {"margin": 4.0, "all methods": {"on_each_member's_sign": {"agree": 4, "disagree": 0}, "on_each_pair's_order": {"agree": 5, "disagree": 0, "too_close_to_tell": 1}}, "PBE0-D3(BJ) against ωB97M-V": {"on_each_member's_sign": {"agree": 4, "disagree": 0}, "on_each_pair's_order": {"agree": 5, "disagree": 0, "too_close_to_tell": 1}, "mean_difference": -7.4, "mean_absolute_difference_as_percent_of_the_mean_size": 6.9, "mean_absolute_difference_in_changes_between_members_as_percent_of_their_mean_size": 25.1}, "r²SCAN-D4 against ωB97M-V": {"on_each_member's_sign": {"agree": 4, "disagree": 0}, "on_each_pair's_order": {"agree": 5, "disagree": 0, "too_close_to_tell": 1}, "mean_difference": -13.7, "mean_absolute_difference_as_percent_of_the_mean_size": 12.8, "mean_absolute_difference_in_changes_between_members_as_percent_of_their_mean_size": 9.1}, "LC-ωPBE-D3(BJ) against ωB97M-V": {"on_each_member's_sign": {"agree": 4, "disagree": 0}, "on_each_pair's_order": {"agree": 5, "disagree": 0, "too_close_to_tell": 1}, "mean_difference": 6.57, "mean_absolute_difference_as_percent_of_the_mean_size": 6.1, "mean_absolute_difference_in_changes_between_members_as_percent_of_their_mean_size": 3.9}, "ωB97M-V in C-PCM against ωB97M-V": {"on_each_member's_sign": {"agree": 4, "disagree": 0}, "on_each_pair's_order": {"agree": 5, "disagree": 0, "too_close_to_tell": 1}, "mean_difference": -5.65, "mean_absolute_difference_as_percent_of_the_mean_size": 5.3, "mean_absolute_difference_in_changes_between_members_as_percent_of_their_mean_size": 50.2}, "CCSD(T) against ωB97M-V": {"on_each_member's_sign": {"agree": 3, "disagree": 0}, "on_each_pair's_order": {"agree": 3, "disagree": 0}, "mean_difference": 7.83, "mean_absolute_difference_as_percent_of_the_mean_size": 7.4, "mean_absolute_difference_in_changes_between_members_as_percent_of_their_mean_size": 12.7}}}]}